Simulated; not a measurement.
{"material": "P4/nmm BaHBr(001) on Pm-3m SrTiO₃(100)", "family": "junctions of semiconductors and insulators", "design": {"substrate": "SrTiO3", "film": "BaHBr", "fit": 1}, "method": "One abrupt interface between two stoichiometric slabs in vacuum, at 0 K, with the film strained to the substrate. Indices are on the axes of each space group's standard setting. Each crystal was relaxed beforehand in r²SCAN+rVV10 in VASP. The learned potential PET-MAD ranked its faces and endings, and with D3 chose the arrangement, and but for magnetic metals and some other magnets set the film's thinning and inner displacements and each slab's far face, which DFT holds as they are. r²SCAN+rVV10 in our DFT code (PAW, 480 eV, dipole correction) relaxed up to 6 Å on each side of the interface, and the same atoms of each slab alone, for up to three pairs of endings. The values are those of the pair with the highest work of separation less the cost of its two cuts, which is the potential's less what the bare slabs gain in DFT. Band edges are those of the unstrained bulk crystals in HSE06, plus any spin–orbit shift from r²SCAN in VASP, lined up by the atoms' potentials in each slab's middle, and followed to the interface along any field there.", "check_against_measurements": {"summary": "The valence offsets were compared with published measurements on 103 pairs, whatever face was measured, and the conduction offsets on 40, many of them derived from measured gaps. They were 0.91 and 0.93 eV off (root mean square). Half of the valence offsets were within 0.38 eV, but 19 missed by over 1 eV, and the worst by 3.9 eV. Sorted afterwards, those with a face that is said to be made neutral by a partly filled plane, or with a warning of a field, did no better than predicting no change, and those with a gap of over 6 eV were about 1.2 eV off. The work and the dipole are unchecked. About a fifth of the library was added after this comparison: most of its magnets, ordered alloys and semimetals, every crystal of over 24 atoms, and those with Pr, Nd or a noble gas.", "properties": {"valence offset": {"bar": "missed, with a mean error in a change of 0.92 eV, against a bar of 0.35 and 1.76 for predicting no change", "least_change_taken_as_resolved": "0.95 eV"}, "conduction offset": {"bar": "missed, with a mean error in a change of 0.70 eV, against a bar of 0.35 and 1.42 for predicting no change", "least_change_taken_as_resolved": "0.95 eV"}}}, "warnings": ["Nothing tests how far the two crystals would react in time, or whether this interface could be grown. Other faces, endings or oxygen contents can give very different values."], "substrate": {"formula": "SrTiO3", "space_group": "Pm-3m", "lattice_lengths_A": [3.902, 3.902, 3.902], "face": "(100)", "cells_in_the_ending": 1, "outer_planes_before_relaxing": "TiO₂, SrO at 2.0 Å", "on_the_relaxed_bare_face": "each element's outermost atom lies at a depth of 0.0 Å for O, 0.1 Å for Ti and 1.8 Å for Sr", "hse06_gap_eV": 3.34, "r2scan_rvv10_gap_without_spin_orbit_coupling_eV": 2.27, "spin_orbit_coupling_included": true, "bare_ionisation_energy_eV": 7.17, "bare_electron_affinity_eV": 3.83}, "film": {"formula": "BaHBr", "space_group": "P4/nmm", "lattice_lengths_A": [4.518, 4.518, 7.338], "face": "(001)", "cells_in_the_ending": 1, "outer_planes_before_relaxing": "Br, Ba at 1.1 Å, H₂ at 2.5 Å", "on_the_relaxed_bare_face": "each element's outermost atom lies at a depth of 0.0 Å for Br, 1.2 Å for Ba and 2.7 Å for H", "note": "The lattice lengths are the unstrained crystal's, and the bare levels the strained film's.", "hse06_gap_eV": 4.08, "r2scan_rvv10_gap_without_spin_orbit_coupling_eV": 3.44, "spin_orbit_coupling_included": true, "bare_ionisation_energy_eV": 6.42, "bare_electron_affinity_eV": 2.34}, "fit": "4 cells of BaHBr(001) on 5 of SrTiO₃(100), with [010] along [012], in 76.1 Å² and 197 atoms; the film is strained by −3.4% and −3.4% in the plane and +4.5% along its normal", "values": {"valence_offset_eV": 0.79, "conduction_offset_eV": 1.54, "work_of_separation_J_per_m2": 0.31, "shortest_distance_across_A": 3.0, "interface_dipole_eV": 0.04, "alignment": "staggered (type II), with the lower conduction edge in SrTiO₃ and the higher valence edge in BaHBr"}, "standard_errors": {}, "definitions": {"valence_offset_eV": "The film's valence edge less the substrate's.", "conduction_offset_eV": "The film's conduction edge less the substrate's.", "work_of_separation_J_per_m2": "The energy to part the interface into two relaxed slabs, with the film still strained.", "shortest_distance_across_A": "The shortest distance between an atom of the substrate and one of the film.", "interface_dipole_eV": "How far joining raises the film's levels against the substrate's, from where a common vacuum level puts them."}, "search": ["the learned potential PET-MAD, with D3's dispersion, relaxed 32 placings of 2 pairs of endings, and has a work of separation of 0.39 J/m² for this one", "SrTiO₃ ends, before relaxing and in one cell of its face, in TiO₂, SrO at 2.0 Å", "BaHBr ends, before relaxing and in one cell of its face, in Br, Ba at 1.1 Å, H₂ at 2.5 Å"], "other_endings": ["in the same DFT with SrTiO₃ ending in SrO, TiO₂ at 2.0 Å, which ranks 0.04 J/m² behind: valence offset −1.62 eV, conduction offset −0.88 eV, dipole +0.20 eV and work of separation 0.27 J/m², with a bare ionisation energy of 4.59 eV for SrTiO₃ and Br–O nearest across (its joined cell's furthest atom, of Sr, moved 0.25 Å)"], "bonding": "shortest distance across 3.00 Å (Br–Ti, the film's atom first); contacts within 1.17 times their covalent radii and 0.7 Å of both atoms' shortest: Br–Ti 5.3 per nm² at 3.00–3.18 Å, Ba–Ti 1.3 per nm² at 4.12 Å", "structure": {"cell_A": [[3.902, 7.804, 0.0], [-7.804, 3.902, 0.0], [0.0, 0.0, 56.0]], "symbols": "Sr O Ti O O Sr O Ti O O Sr O Ti O O Sr O Ti O O Sr O Ti O O Sr O Ti O O Sr O Ti O O Sr O Ti O O Sr O Ti O O Sr O Ti O O Sr O Ti O O Sr O Ti O O Sr O Ti O O Sr O Ti O O Sr O Ti O O Sr O Ti O O Sr O Ti O O Sr O Ti O O Sr O Ti O O Sr O Ti O O Sr O Ti O O Sr O Ti O O Sr O Ti O O Sr O Ti O O Sr O Ti O O Br Ba H H Ba Br Br Ba H H Ba Br Br Ba H H Ba Br Br Ba H H Ba Br Br Ba H H Ba Br Br Ba H H Ba Br Br Ba H H Ba Br Br Ba H H Ba Br Br Ba H H Ba Br Br Ba H H Ba Br Br Ba H H Ba Br Br Ba H H Ba Br", "substrate_atoms": 125, "positions_from_the_learned_potential_A": [[-3.9, 3.9, 7.78], [-1.95, 5.85, 7.57], [-1.95, 5.85, 9.47], [-3.9, 5.85, 9.51], [-1.95, 3.9, 9.51], [-3.9, 3.9, 11.52], [-1.95, 5.85, 11.48], [-1.95, 5.85, 13.42], [-3.9, 5.85, 13.42], [-1.95, 3.9, 13.42], [-3.9, 3.9, 15.37], [-1.95, 5.85, 15.37], [-1.95, 5.85, 17.32], [-3.9, 5.85, 17.32], [-1.95, 3.9, 17.32], [-3.9, 3.9, 19.27], [-1.95, 5.85, 19.27], [-1.97, 5.84, 21.18], [-3.87, 5.86, 21.25], [-1.93, 3.91, 21.19], [-3.91, 3.9, 23.22], [-1.78, 5.83, 23.16], [-1.99, 5.77, 25.0], [-3.81, 5.89, 25.02], [-1.86, 3.92, 25.03], [-3.9, 7.81, 7.78], [-1.95, 9.75, 7.57], [-1.95, 9.76, 9.47], [-3.9, 9.75, 9.51], [-1.95, 7.8, 9.51], [-3.9, 7.8, 11.52], [-1.95, 9.75, 11.48], [-1.95, 9.76, 13.42], [-3.9, 9.76, 13.42], [-1.95, 7.8, 13.42], [-3.9, 7.8, 15.37], [-1.95, 9.76, 15.37], [-1.95, 9.76, 17.32], [-3.9, 9.76, 17.32], [-1.95, 7.8, 17.32], [-3.9, 7.8, 19.27], [-1.95, 9.76, 19.27], [-1.99, 9.75, 21.19], [-3.9, 9.76, 21.26], [-1.93, 7.83, 21.26], [-3.95, 7.78, 23.27], [-1.9, 9.94, 23.17], [-1.99, 9.7, 25.01], [-3.85, 9.79, 25.03], [-1.91, 7.86, 24.95], [-7.8, 3.9, 7.78], [-5.86, 5.85, 7.57], [-5.85, 5.85, 9.47], [-0.0, 1.95, 9.51], [-5.85, 3.9, 9.51], [-7.8, 3.9, 11.52], [-5.85, 5.85, 11.48], [-5.85, 5.85, 13.42], [0.0, 1.95, 13.42], [-5.85, 3.9, 13.42], [0.0, 0.0, 15.37], [-5.85, 5.85, 15.37], [-5.85, 5.85, 17.32], [0.0, 1.95, 17.32], [-5.85, 3.9, 17.32], [0.0, 0.0, 19.27], [-5.85, 5.85, 19.27], [-5.89, 5.82, 21.19], [0.02, 1.96, 21.22], [-5.83, 3.91, 21.15], [3.85, 7.76, 23.23], [-5.83, 5.74, 23.19], [-5.95, 5.78, 25.05], [0.01, 1.96, 24.97], [-5.83, 3.99, 25.46], [0.0, 3.9, 7.78], [1.95, 5.85, 7.57], [1.95, 5.85, 9.47], [-0.0, 5.85, 9.51], [-5.85, 7.8, 9.51], [0.0, 3.9, 11.52], [1.95, 5.85, 11.48], [1.95, 5.85, 13.42], [0.0, 5.85, 13.42], [1.95, 3.9, 13.42], [0.0, 3.9, 15.37], [1.95, 5.85, 15.37], [1.95, 5.85, 17.32], [0.0, 5.85, 17.32], [1.95, 3.9, 17.32], [0.0, 3.9, 19.27], [1.95, 5.85, 19.27], [1.9, 5.84, 21.19], [0.02, 5.86, 21.14], [-5.83, 7.8, 21.25], [-0.0, 3.86, 23.2], [1.81, 5.86, 23.2], [1.87, 5.81, 25.06], [0.05, 5.89, 25.47], [-5.8, 7.84, 25.1], [0.0, 7.81, 7.78], [-1.95, 1.95, 7.57], [-1.95, 1.95, 9.47], [-0.0, 9.75, 9.51], [1.95, 7.8, 9.51], [0.0, 7.8, 11.52], [-1.95, 1.95, 11.48], [-1.95, 1.95, 13.42], [-3.9, 1.95, 13.42], [1.95, 7.8, 13.42], [0.0, 7.8, 15.37], [-1.95, 1.95, 15.37], [-1.95, 1.95, 17.32], [-3.9, 1.95, 17.32], [1.95, 7.8, 17.32], [0.0, 7.8, 19.27], [-1.95, 1.95, 19.27], [-2.0, 1.94, 21.15], [-3.89, 1.95, 21.19], [1.98, 7.8, 21.21], [-0.03, 7.8, 23.22], [-1.96, 1.99, 23.08], [-2.01, 1.91, 24.89], [-3.85, 2.04, 25.05], [1.95, 7.87, 25.0], [-0.12, 5.78, 48.43], [-1.1, 8.7, 47.15], [-2.08, 6.75, 45.65], [0.85, 7.72, 45.65], [-0.13, 5.77, 44.15], [-1.1, 8.7, 42.97], [-0.13, 5.77, 40.69], [-1.1, 8.7, 39.5], [-2.08, 6.75, 37.99], [0.85, 7.73, 37.99], [-0.13, 5.77, 36.48], [-1.1, 8.7, 35.3], [-0.13, 5.77, 33.02], [-1.12, 8.7, 31.81], [-2.07, 6.77, 30.34], [0.83, 7.72, 30.35], [-0.12, 5.78, 28.76], [-1.14, 8.77, 27.83], [-2.08, 1.87, 48.43], [-3.05, 4.8, 47.15], [-4.03, 2.85, 45.65], [-1.11, 3.82, 45.65], [-2.08, 1.87, 44.15], [-3.05, 4.8, 42.97], [-2.08, 1.87, 40.69], [-3.05, 4.8, 39.5], [-4.03, 2.84, 37.99], [-1.1, 3.82, 37.99], [-2.08, 1.87, 36.48], [-3.05, 4.8, 35.3], [-2.08, 1.87, 33.02], [-3.05, 4.81, 31.8], [-4.04, 2.86, 30.36], [-1.08, 3.82, 30.35], [-2.09, 1.87, 28.93], [-3.0, 4.81, 27.88], [-4.03, 7.73, 48.43], [2.8, 6.75, 47.15], [1.83, 4.8, 45.65], [-3.06, 9.68, 45.65], [-4.03, 7.73, 44.15], [2.8, 6.75, 42.97], [-4.03, 7.72, 40.69], [2.8, 6.75, 39.5], [1.82, 4.8, 37.99], [-3.05, 9.68, 37.99], [-4.03, 7.72, 36.48], [2.8, 6.75, 35.3], [-4.03, 7.72, 33.02], [2.8, 6.74, 31.81], [1.82, 4.8, 30.33], [-3.07, 9.68, 30.33], [-4.03, 7.73, 28.81], [2.76, 6.72, 27.81], [-5.98, 3.83, 48.43], [0.85, 2.85, 47.15], [-0.12, 0.89, 45.65], [-5.01, 5.77, 45.65], [-5.98, 3.82, 44.15], [0.85, 2.85, 42.97], [-5.98, 3.82, 40.69], [0.85, 2.85, 39.5], [-0.13, 0.89, 37.99], [-5.0, 5.77, 37.99], [-5.98, 3.82, 36.48], [0.85, 2.85, 35.3], [-5.98, 3.82, 33.02], [0.86, 2.85, 31.8], [-0.13, 0.87, 30.35], [-5.0, 5.77, 30.34], [-5.98, 3.84, 28.77], [0.85, 2.81, 27.85]], "relaxed_positions_A": [[-3.9, 3.9, 7.78], [-1.95, 5.85, 7.57], [-1.95, 5.85, 9.47], [-3.9, 5.85, 9.51], [-1.95, 3.9, 9.51], [-3.9, 3.9, 11.52], [-1.95, 5.85, 11.48], [-1.95, 5.85, 13.42], [-3.9, 5.85, 13.42], [-1.95, 3.9, 13.42], [-3.9, 3.9, 15.37], [-1.95, 5.85, 15.37], [-1.95, 5.85, 17.32], [-3.9, 5.85, 17.32], [-1.95, 3.9, 17.32], [-3.9, 3.9, 19.27], [-1.95, 5.85, 19.27], [-1.97, 5.83, 21.2], [-3.87, 5.87, 21.25], [-1.94, 3.91, 21.18], [-3.93, 3.9, 23.24], [-1.8, 5.83, 23.17], [-2.01, 5.76, 25.01], [-3.83, 5.89, 25.0], [-1.88, 3.92, 25.02], [-3.9, 7.81, 7.78], [-1.95, 9.75, 7.57], [-1.95, 9.76, 9.47], [-3.9, 9.75, 9.51], [-1.95, 7.8, 9.51], [-3.9, 7.8, 11.52], [-1.95, 9.75, 11.48], [-1.95, 9.76, 13.42], [-3.9, 9.76, 13.42], [-1.95, 7.8, 13.42], [-3.9, 7.8, 15.37], [-1.95, 9.76, 15.37], [-1.95, 9.76, 17.32], [-3.9, 9.76, 17.32], [-1.95, 7.8, 17.32], [-3.9, 7.8, 19.27], [-1.95, 9.76, 19.27], [-1.98, 9.74, 21.21], [-3.9, 9.76, 21.25], [-1.94, 7.83, 21.26], [-3.95, 7.78, 23.27], [-1.9, 9.91, 23.17], [-1.99, 9.68, 25.03], [-3.84, 9.78, 25.02], [-1.92, 7.84, 24.94], [-7.8, 3.9, 7.78], [-5.86, 5.85, 7.57], [-5.85, 5.85, 9.47], [-0.0, 1.95, 9.51], [-5.85, 3.9, 9.51], [-7.8, 3.9, 11.52], [-5.85, 5.85, 11.48], [-5.85, 5.85, 13.42], [0.0, 1.95, 13.42], [-5.85, 3.9, 13.42], [0.0, 0.0, 15.37], [-5.85, 5.85, 15.37], [-5.85, 5.85, 17.32], [0.0, 1.95, 17.32], [-5.85, 3.9, 17.32], [0.0, 0.0, 19.27], [-5.85, 5.85, 19.27], [-5.89, 5.82, 21.21], [0.02, 1.96, 21.21], [-5.83, 3.91, 21.15], [3.86, 7.76, 23.24], [-5.83, 5.76, 23.19], [-5.95, 5.78, 25.05], [0.01, 1.96, 24.95], [-5.83, 3.98, 25.39], [0.0, 3.9, 7.78], [1.95, 5.85, 7.57], [1.95, 5.85, 9.47], [-0.0, 5.85, 9.51], [-5.85, 7.8, 9.51], [0.0, 3.9, 11.52], [1.95, 5.85, 11.48], [1.95, 5.85, 13.42], [0.0, 5.85, 13.42], [1.95, 3.9, 13.42], [0.0, 3.9, 15.37], [1.95, 5.85, 15.37], [1.95, 5.85, 17.32], [0.0, 5.85, 17.32], [1.95, 3.9, 17.32], [0.0, 3.9, 19.27], [1.95, 5.85, 19.27], [1.91, 5.83, 21.21], [0.02, 5.87, 21.15], [-5.84, 7.81, 21.24], [-0.0, 3.87, 23.22], [1.83, 5.86, 23.2], [1.87, 5.81, 25.08], [0.05, 5.9, 25.4], [-5.81, 7.85, 25.08], [0.0, 7.81, 7.78], [-1.95, 1.95, 7.57], [-1.95, 1.95, 9.47], [-0.0, 9.75, 9.51], [1.95, 7.8, 9.51], [0.0, 7.8, 11.52], [-1.95, 1.95, 11.48], [-1.95, 1.95, 13.42], [-3.9, 1.95, 13.42], [1.95, 7.8, 13.42], [0.0, 7.8, 15.37], [-1.95, 1.95, 15.37], [-1.95, 1.95, 17.32], [-3.9, 1.95, 17.32], [1.95, 7.8, 17.32], [0.0, 7.8, 19.27], [-1.95, 1.95, 19.27], [-1.99, 1.93, 21.17], [-3.89, 1.95, 21.18], [1.98, 7.81, 21.21], [-0.02, 7.78, 23.23], [-1.97, 1.99, 23.09], [-2.01, 1.91, 24.91], [-3.85, 2.02, 25.03], [1.97, 7.87, 24.98], [-0.13, 5.78, 48.52], [-1.11, 8.7, 47.23], [-2.08, 6.75, 45.74], [0.84, 7.73, 45.74], [-0.14, 5.78, 44.23], [-1.11, 8.7, 43.06], [-0.13, 5.78, 40.77], [-1.11, 8.7, 39.59], [-2.08, 6.75, 38.08], [0.84, 7.73, 38.08], [-0.13, 5.77, 36.57], [-1.11, 8.7, 35.38], [-0.13, 5.78, 33.1], [-1.12, 8.71, 31.93], [-2.06, 6.77, 30.44], [0.82, 7.73, 30.43], [-0.13, 5.78, 28.9], [-1.16, 8.78, 27.83], [-2.08, 1.88, 48.52], [-3.06, 4.8, 47.23], [-4.03, 2.85, 45.74], [-1.11, 3.82, 45.74], [-2.09, 1.88, 44.23], [-3.06, 4.8, 43.06], [-2.08, 1.87, 40.77], [-3.06, 4.8, 39.59], [-4.04, 2.85, 38.08], [-1.11, 3.83, 38.08], [-2.08, 1.87, 36.57], [-3.06, 4.8, 35.38], [-2.08, 1.87, 33.1], [-3.05, 4.81, 31.92], [-4.04, 2.86, 30.44], [-1.08, 3.82, 30.44], [-2.09, 1.87, 29.02], [-3.0, 4.83, 27.89], [-4.03, 7.73, 48.52], [2.8, 6.75, 47.23], [1.82, 4.8, 45.74], [-3.06, 9.68, 45.74], [-4.04, 7.73, 44.23], [2.8, 6.75, 43.06], [-4.03, 7.73, 40.77], [2.79, 6.75, 39.59], [1.82, 4.8, 38.08], [-3.06, 9.68, 38.08], [-4.03, 7.73, 36.57], [2.8, 6.75, 35.38], [-4.03, 7.73, 33.1], [2.79, 6.74, 31.94], [1.81, 4.8, 30.44], [-3.08, 9.69, 30.44], [-4.04, 7.73, 28.96], [2.73, 6.69, 27.81], [-5.98, 3.83, 48.52], [0.84, 2.85, 47.23], [-0.13, 0.9, 45.74], [-5.01, 5.78, 45.74], [-5.99, 3.83, 44.23], [0.84, 2.85, 43.06], [-5.99, 3.82, 40.77], [0.84, 2.85, 39.59], [-0.13, 0.9, 38.08], [-5.01, 5.78, 38.08], [-5.99, 3.82, 36.57], [0.84, 2.85, 35.38], [-5.99, 3.82, 33.1], [0.85, 2.84, 31.93], [-0.14, 0.87, 30.43], [-5.0, 5.76, 30.45], [-5.99, 3.83, 28.9], [0.88, 2.79, 27.86]], "largest_force_eV_per_A": 0.053}, "run_times": ["structure search with the learned potential PET-MAD and D3 (197 atoms): 315 s on 16 vCPUs (Intel Xeon).", "r²SCAN+rVV10 potentials and edges of a bulk crystal in our DFT code, 2 runs (5 to 6 atoms): 4 s each on 16 vCPUs (AMD EPYC).", "HSE06 band edges of a bulk crystal in our DFT code, 2 runs (5 to 6 atoms): 5 s each on 16 vCPUs (AMD EPYC, Intel Xeon).", "r²SCAN+rVV10 relaxation of a slab in our DFT code, 5 runs (72 to 197 atoms): 35 to 667 s each on 16 vCPUs (AMD EPYC, Intel Xeon).", "r²SCAN+rVV10 single point of a slab in our DFT code, 2 runs (197 atoms): 212 to 259 s each on 60 vCPUs (AMD EPYC).", "r²SCAN+rVV10 single point of a slab in our DFT code, 3 runs (72 to 125 atoms): 66 to 238 s each on 16 vCPUs (AMD EPYC, Intel Xeon)."]}